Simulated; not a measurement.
{"material": "MoIr3", "structure_type": "space group P6_3/mmc", "space_group": "P6_3/mmc (194)", "method": "Plane-wave PAW DFT, on a perfect, fully ordered crystal. r²SCAN, PBEsol and RPBE each relaxed it at 0 K within its space group, and searched its primitive cell for a lower electronic or magnetic state. Each keeps its own lattice. The main method is r²SCAN, whose lattice and moments any further method takes, with no such search. Spin–orbit coupling is left out unless it's named. The values are thermal means at 295 K over the interpolated bands' Fermi surface, of both spins. ρλ is the resistivity times the mean free path if every state has the same path, and at equal specularity and reflection a lower one usually means that walls and grain boundaries cost less. Its mean is that of the mean conductivity. The ballistic conductance is per area of the named plane. Sheets are counted in the double-zone scheme where the space group sticks bands together. A separate HSE06 run did search for a lower state, and the doubts give its result. These values have no lab check of their own.", "conventional_cell_by_method": {"r²SCAN": {"a_A": 5.5031, "c_A": 4.3884}, "PBEsol": {"a_A": 5.4799, "c_A": 4.3706}, "RPBE": {"a_A": 5.5586, "c_A": 4.4307}}, "primitive_cell_in_r²SCAN": {"vectors_A": [[5.5031, 0.0, 0.0], [-2.7516, 4.7659, 0.0], [0.0, 0.0, 4.3884]], "fractional_sites": [["Mo", 0.3333, 0.6667, 0.25], ["Mo", 0.6667, 0.3333, 0.75], ["Ir", 0.8337, 0.6674, 0.25], ["Ir", 0.3326, 0.1663, 0.25], ["Ir", 0.8337, 0.1663, 0.25], ["Ir", 0.1663, 0.3326, 0.75], ["Ir", 0.6674, 0.8337, 0.75], ["Ir", 0.1663, 0.8337, 0.75]]}, "by_method": {"r²SCAN": {"rho_lambda_1e-16_ohm_m2": {"along a": 9.59, "along c": 8.43, "mean": 9.17}, "ballistic_conductance_1e15_S_m2": {"(0001)": 0.775, "(10-10)": 0.764, "(11-20)": 0.759, "(10-11)": 0.859, "mean over all planes": 0.818}, "area_of_both_spins_per_A2": 33.3, "mean_speed_1e5_m_s": 5.77, "states_per_eV_and_atom": 0.568}, "PBEsol": {"rho_lambda_1e-16_ohm_m2": {"along a": 9.48, "along c": 8.4, "mean": 9.09}, "ballistic_conductance_1e15_S_m2": {"(0001)": 0.779, "(10-10)": 0.77, "(11-20)": 0.767, "(10-11)": 0.865, "mean over all planes": 0.825}, "area_of_both_spins_per_A2": 33.6, "mean_speed_1e5_m_s": 5.67, "states_per_eV_and_atom": 0.577}, "RPBE": {"rho_lambda_1e-16_ohm_m2": {"along a": 9.75, "along c": 8.63, "mean": 9.35}, "ballistic_conductance_1e15_S_m2": {"(0001)": 0.759, "(10-10)": 0.749, "(11-20)": 0.745, "(10-11)": 0.842, "mean over all planes": 0.802}, "area_of_both_spins_per_A2": 32.7, "mean_speed_1e5_m_s": 5.34, "states_per_eV_and_atom": 0.622}, "r²SCAN with spin–orbit coupling": {"rho_lambda_1e-16_ohm_m2": {"along a": 10.3, "along c": 8.92, "mean": 9.8}, "ballistic_conductance_1e15_S_m2": {"(0001)": 0.733, "(10-10)": 0.717, "(11-20)": 0.709, "(10-11)": 0.806, "mean over all planes": 0.765}, "area_of_both_spins_per_A2": 31.2, "mean_speed_1e5_m_s": 5.28, "states_per_eV_and_atom": 0.573}, "LAK": {"rho_lambda_1e-16_ohm_m2": {"along a": 9.75, "along c": 8.57, "mean": 9.32}, "ballistic_conductance_1e15_S_m2": {"(0001)": 0.761, "(10-10)": 0.752, "(11-20)": 0.747, "(10-11)": 0.845, "mean over all planes": 0.804}, "area_of_both_spins_per_A2": 32.8, "mean_speed_1e5_m_s": 5.79, "states_per_eV_and_atom": 0.555}, "TASK": {"rho_lambda_1e-16_ohm_m2": {"along a": 9.46, "along c": 8.3, "mean": 9.04}, "ballistic_conductance_1e15_S_m2": {"(0001)": 0.789, "(10-10)": 0.774, "(11-20)": 0.77, "(10-11)": 0.871, "mean over all planes": 0.83}, "area_of_both_spins_per_A2": 33.8, "mean_speed_1e5_m_s": 6.07, "states_per_eV_and_atom": 0.551}, "HSE06": {"rho_lambda_1e-16_ohm_m2": {"along a": 10.0, "along c": 8.76, "mean": 9.56}, "ballistic_conductance_1e15_S_m2": {"(0001)": 0.745, "(10-10)": 0.735, "(11-20)": 0.73, "(10-11)": 0.824, "mean over all planes": 0.784}, "area_of_both_spins_per_A2": 32.0, "mean_speed_1e5_m_s": 6.51, "states_per_eV_and_atom": 0.475}}, "mean_rho_lambda": {"range_across_methods_as_percent_of_their_mean": 8.1, "over_copper's_in_the_same_functional": {"r²SCAN": 1.4, "PBEsol": 1.39, "RPBE": 1.35, "r²SCAN with spin–orbit coupling": 1.49, "LAK": 1.41, "TASK": 1.38, "HSE06": 1.45}}, "sheets_in_r²SCAN_at_0_K_with_at_least_1_percent_of_the_area": [{"copies": 1, "form": "open", "percent_of_the_area": 35.0, "mean_speed_1e5_m_s": 5.73}, {"copies": 1, "form": "open", "percent_of_the_area": 26.0, "mean_speed_1e5_m_s": 4.47}, {"copies": 1, "form": "closed, around holes", "percent_of_the_area": 10.0, "mean_speed_1e5_m_s": 7.65}, {"copies": 6, "form": "closed, around electrons", "percent_of_the_area": 17.0, "mean_speed_1e5_m_s": 4.87}, {"copies": 2, "form": "closed, around holes", "percent_of_the_area": 4.1, "mean_speed_1e5_m_s": 8.69}, {"copies": 2, "form": "closed, around holes", "percent_of_the_area": 2.6, "mean_speed_1e5_m_s": 5.72}, {"copies": 2, "form": "closed, around holes", "percent_of_the_area": 2.4, "mean_speed_1e5_m_s": 9.84}, {"copies": 2, "form": "closed, around holes", "percent_of_the_area": 1.9, "mean_speed_1e5_m_s": 9.98}], "percent_of_the_projected_states_within_0.1_eV_of_the_Fermi_level_in_r²SCAN": {"Mo s": 1, "Mo p": 1, "Mo d": 29, "Ir s": 2, "Ir p": 3, "Ir d": 64}, "notes_on_the_results": {"doubts": ["In HSE06 the program warned of a possible lower state, with a gap or unpaired spins, though true metals can get that warning too. A search of the primitive cell found none."]}, "run_times": ["r²SCAN relaxation of the crystal, with a search for lower electronic states, in the DFT code (8 atoms): 154 s on 32 vCPUs (Intel Xeon).", "PBEsol relaxation of the crystal, with a search for lower electronic states, in the DFT code (8 atoms): 151 s on 32 vCPUs (Intel Xeon).", "RPBE relaxation of the crystal, with a search for lower electronic states, in the DFT code (8 atoms): 88 s on 32 vCPUs (Intel Xeon).", "r²SCAN Fermi surface, in the DFT code (8 atoms): 46 s on 16 vCPUs (Intel Xeon Platinum 8488C).", "PBEsol Fermi surface, in the DFT code (8 atoms): 22 s on 16 vCPUs (Intel Xeon Platinum 8488C).", "RPBE Fermi surface, in the DFT code (8 atoms): 25 s on 16 vCPUs (Intel Xeon Platinum 8488C).", "r²SCAN with spin–orbit coupling Fermi surface, in the DFT code (8 atoms): 111 s on 16 vCPUs (Intel Xeon Platinum 8488C).", "LAK Fermi surface, in the DFT code (8 atoms): 29 s on 16 vCPUs (Intel Xeon Platinum 8488C).", "TASK Fermi surface, in the DFT code (8 atoms): 33 s on 16 vCPUs (Intel Xeon Platinum 8488C).", "HSE06 Fermi surface, in the DFT code (8 atoms): 97 s on 16 vCPUs (Intel Xeon Platinum 8488C).", "HSE06 Fermi surface after a search for lower electronic states, in the DFT code (8 atoms): 408 s on 16 vCPUs (Intel Xeon)."]}